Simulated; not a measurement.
{"property": "how strain changes a point defect's energies", "host": "crystalline InGaZnO4 with Ga and Zn ordered", "formula": "InGaZnO4", "defect": "Hf on a site of In paired with Zn on a site of Ga", "symbol": "Hf_In–Zn_Ga", "method": "Plane-wave PAW DFT, in a supercell of 168 sites with one k-point away from Γ, Gaussian smearing of 0.01 eV and no symmetry, at 0 K and without vibrations, dispersion or spin–orbit coupling. Each charge starts from its own lowest site, structure and spin, which a search of many sites, rebonded shapes and random moves had found in r²SCAN and HSE06, without strain and with an older build. HSE06 relaxed the atoms to 0.005 eV/Å without strain, and to 0.01 at each strain of the series. DD-r²SCAN, r²SCAN and HSEsol each moved the atoms again, without strain. Each method has its own lattice and elastic constants, and its cutoff's middle is 510 eV in HSE06, 570 eV in DD-r²SCAN, 570 eV in r²SCAN and 570 eV in HSEsol. DD-r²SCAN is a dielectric-dependent global hybrid on r²SCAN, whose 24.7% of exact exchange is the inverse of r²SCAN's optical permittivity. Each relaxed cell was searched for lower electronic states, with an open shell's net spin held. A strained one starts from the unstrained structure and magnetic order, so another form may come lower under strain. Dipoles come from the stress less the perfect supercell's, averaged over the defect's own symmetry. Charged formation energies have Kumagai and Oba's correction, with r²SCAN's static permittivity and its slope in the strain. Their dipoles take the band edge's own slope, in place of the program's estimated offset.", "known_error": "Against measurements, and as a share of their mean size, HSE06 missed the volumes of 12 dopants in Si, Ge, GaAs and diamond by 20% on average, the pressure shifts of 16 levels in Si, Ge, GaAs and InP by 19%, and the traceless dipoles of 6 defects in Si and diamond by 26%, with every clear sign right. Most of those levels' shifts are largely the band's own. No other host was checked, and so no oxide or nitride.", "definitions": "Strain and stress are positive in tension. The conventional cell's a lies along x and its b in the plane of x and y, and tensors are listed as xx, yy, zz, yz, xz and xy. The elastic dipole is minus the formation energy's slope in the strain, with the atoms' chemical potentials fixed. The relaxation volume is that energy's slope in the pressure, where 1 Å³ is 6.24 meV/GPa. It's the crystal's change of volume at a fixed number of sites. An atom's listed neighbours are only its nearest, and may leave out bonds that are over about a tenth longer. A charged defect's values depend on where its electrons go, and have the Fermi level tied to the valence band's top unless they name the conduction band. Where a strain splits either edge, dipoles and slopes take its mean, while the series takes the highest valence state and the lowest conduction one. Under biaxial strain the crystal is a film on the named plane with a free face, and under uniaxial stress a bar along the named direction with free sides, both by linear elasticity. The values hold only for the printed form and its copies under the host's symmetry. Any form on an unlike site or along an unlike bond wasn't strained, though it can lie close in energy and have slopes of the other sign.", "notes": ["All the methods share a supercell and k-point that needn't have the host's symmetry. Where an unpaired electron has nearly equal orbitals to choose from, that can pick one or turn the dipole.", "r²SCAN has no value for the charge +1, since its spin was shared out differently."], "host_crystal": {"space_group": "P2/m", "a_b_c_Å": {"HSE06": [5.751, 3.292, 8.862], "DD-r²SCAN": [5.718, 3.272, 8.774], "r²SCAN": [5.758, 3.296, 8.828], "HSEsol": [5.709, 3.269, 8.758]}, "β_in_HSE06_degrees": 103.1, "volume_per_atom_Å3": {"HSE06": 11.67, "DD-r²SCAN": 11.42, "r²SCAN": 11.65, "HSEsol": 11.37}, "bulk_modulus_GPa": {"HSE06": 171, "DD-r²SCAN": 189, "r²SCAN": 176, "HSEsol": 187}, "elastic_constants_in_HSE06_GPa": {"C11": 278, "C12": 146, "C13": 133, "C15": 8, "C22": 283, "C23": 132, "C25": -10, "C33": 206, "C35": 2, "C44": 73, "C46": -11, "C55": 71, "C66": 66}, "band_gap_eV": {"HSE06": 3.03, "DD-r²SCAN": 4.2, "r²SCAN": 1.79, "HSEsol": 3.04}, "gap_under_pressure_meV_per_GPa": {"HSE06": 23.1, "DD-r²SCAN": 23.0, "r²SCAN": 19.7, "HSEsol": 22.7}, "dipole_to_add_per_unit_charge_for_the_conduction_band_in_HSE06_eV": [6.1, 8.3, 1.0, 0.0, 0.0, 0.0]}, "states": [{"charge": 1, "net_spin_μB": 1, "structure_in_HSE06": {"point_group_within_0.04_Å": "m", "in_words": "One Hf has 7 O at 2.08 to 2.34 Å, and lies 0.41 Å from a site of In, which in the perfect crystal has 6 neighbours at a mean 2.19 Å. One Zn has 4 O at 1.96 to 1.99 Å, and lies 0.24 Å from a site of Ga, which in the perfect crystal has 5 neighbours at a mean 1.96 Å. The host's other largest moves are O by 0.63 Å. The largest moments, in μB, are 0.78 on O.", "nearest_atoms_Å": ["Zn -0.97 0.00 1.63", "Hf 0.97 0.00 -1.62", "O -0.84 0.00 -0.33", "O 0.87 0.00 2.34", "O -1.90 -1.67 2.17", "O -1.90 1.67 2.18", "O -0.03 -1.72 -2.24", "O -0.03 1.72 -2.24", "O 2.98 0.00 -2.28", "O 1.84 -1.51 -0.28", "O 1.85 1.51 -0.29", "O 1.05 0.00 -3.96", "O -0.93 0.00 4.29"]}, "Bader_charges_and_volumes_in_HSE06": "Hf +2.78 e and 9.9 Å³; Zn +1.34 e and 10.3 Å³; the perfect host's Ga +1.99 e and 8.0 Å³; the perfect host's In +1.98 e and 11.6 Å³; the perfect host's O -1.33 e and 13.1 Å³; the perfect host's Zn +1.35 e and 9.8 Å³", "elastic_dipole_eV": {"HSE06": [4.5, 1.1, 5.7, 0.0, 2.3, 0.0], "DD-r²SCAN": [5.0, 1.5, 6.7, 0.0, 2.2, 0.0], "HSEsol": [4.3, 0.8, 5.9, 0.0, 2.3, 0.0]}, "relaxation_volume_Å3": {"HSE06": 4.1, "DD-r²SCAN": 4.2, "HSEsol": 3.5}, "relaxation_volume_with_the_Fermi_level_at_the_conduction_band_Å3": {"HSE06": 7.8, "DD-r²SCAN": 7.9, "HSEsol": 7.2}, "slopes_of_the_formation_energy": {"meV_per_%_of_biaxial_strain": {"(0 0 1)": {"HSE06": 16, "DD-r²SCAN": 16, "HSEsol": 19}}, "meV_per_%_of_strain_under_uniaxial_stress": {"[1 0 0]": {"HSE06": -13, "DD-r²SCAN": -15, "HSEsol": -13}}}}, {"charge": 0, "net_spin_μB": 0, "structure_in_HSE06": {"point_group_within_0.1_Å": "m", "in_words": "One Hf has 7 O at 2.07 to 2.36 Å, and lies 0.44 Å from a site of In, which in the perfect crystal has 6 neighbours at a mean 2.19 Å. One Zn has 5 O at 1.99 to 2.17 Å, and lies on a site of Ga, which in the perfect crystal has 5 neighbours at a mean 1.96 Å. The host's other largest moves are O by 0.72 Å.", "nearest_atoms_Å": ["Hf -0.97 0.00 1.33", "Zn 0.97 0.00 -1.32", "O 1.89 -1.74 -1.57", "O 1.89 1.75 -1.58", "O -0.98 0.00 -0.89", "O 1.02 0.00 0.77", "O -2.02 -1.72 0.79", "O -2.02 1.72 0.78", "O 0.80 0.00 -3.48", "O -0.11 -1.54 2.68", "O -0.11 1.55 2.67", "O -2.82 0.00 2.79"]}, "Bader_charges_and_volumes_in_HSE06": "Hf +2.77 e and 10.0 Å³; Zn +1.36 e and 9.7 Å³", "elastic_dipole_eV": {"HSE06": [2.4, 2.1, 1.6, 0.0, 0.8, 0.0], "DD-r²SCAN": [2.7, 2.4, 1.6, 0.0, 0.8, 0.0], "r²SCAN": [1.6, 1.3, 1.1, 0.0, 0.7, 0.0], "HSEsol": [2.2, 1.9, 1.3, 0.0, 0.8, 0.0]}, "relaxation_volume_Å3": {"HSE06": 1.8, "DD-r²SCAN": 1.8, "r²SCAN": 1.2, "HSEsol": 1.4}, "slopes_of_the_formation_energy": {"meV_per_%_of_biaxial_strain": {"(0 0 1)": {"HSE06": -25, "DD-r²SCAN": -32, "r²SCAN": -17, "HSEsol": -26}}, "meV_per_%_of_strain_under_uniaxial_stress": {"[1 0 0]": {"HSE06": -9, "DD-r²SCAN": -11, "r²SCAN": -6, "HSEsol": -9}}}}], "levels": [{"transition": "(+1/0)", "above_the_valence_band_eV": {"HSE06": 0.44, "DD-r²SCAN": 1.03, "HSEsol": 0.33}, "growth_of_its_distance_from_the_valence_band_meV_per_GPa": {"HSE06": -14, "DD-r²SCAN": -15, "HSEsol": -13}, "growth_of_its_distance_from_the_conduction_band_meV_per_GPa": {"HSE06": 37, "DD-r²SCAN": 38, "HSEsol": 36}}], "agreement_of_the_methods": "Each of the defect's volumes and slopes has 3 to 4 methods. Of the 9 that aren't close to zero, they agree on every sign, and their range is a median 15% of the largest size. They agree on the order of the charges' volumes.", "series_in_HSE06": {"hydrostatic_pressure": {"volume_change_%": [-1.5, 0.0, 1.5], "pressure_GPa": [2.68, 0.0, -2.45], "band_gap_eV": [3.092, 3.032, 2.974], "charge_+1": {"change_in_formation_energy_meV": [64, 0, -62], "the_same_at_the_conduction_band_meV": [123, 0, -120], "mean_distance_from_Hf_to_its_6_nearest_O_Å": [2.144, 2.15, 2.157], "mean_distance_from_Zn_to_its_4_nearest_O_Å": [1.968, 1.98, 1.992]}, "charge_0": {"change_in_formation_energy_meV": [27, 0, -31], "mean_distance_from_Hf_to_its_6_nearest_O_Å": [2.146, 2.152, 2.159], "mean_distance_from_Zn_to_its_5_nearest_O_Å": [2.033, 2.046, 2.06]}, "(+1/0)_above_the_valence_band_eV": [0.399, 0.435, 0.466]}, "biaxial_strain_on_(0 0 1)": {"strain_%": [-2.0, -1.0, 0.0, 1.0, 2.0], "stress_GPa": [-5.47, -2.64, 0.0, 2.47, 4.77], "volume_change_per_unit_strain": 0.71, "band_gap_eV": [3.303, 3.166, 3.032, 2.904, 2.783], "rise_of_the_valence_top_beyond_its_mean_slope_meV": [0, 0, 0, -1, -5], "charge_+1": {"change_in_formation_energy_meV": [-1, -7, 0, 19, 43], "the_same_at_the_conduction_band_meV": [269, 126, 0, -110, -206], "mean_distance_from_Hf_to_its_6_nearest_O_Å": [2.134, 2.142, 2.15, 2.159, 2.168], "mean_distance_from_Zn_to_its_4_nearest_O_Å": [1.968, 1.974, 1.98, 1.986, 1.991]}, "charge_0": {"change_in_formation_energy_meV": [52, 25, 0, -25, -51], "mean_distance_from_Hf_to_its_6_nearest_O_Å": [2.142, 2.147, 2.152, 2.157, 2.162], "mean_distance_from_Zn_to_its_5_nearest_O_Å": [2.043, 2.045, 2.046, 2.049, 2.051]}, "(+1/0)_above_the_valence_band_eV": [0.489, 0.468, 0.435, 0.392, 0.341]}, "uniaxial_stress_along_[1 0 0]": {"strain_%": [-1.0, 0.0, 1.0], "stress_GPa": [-1.73, 0.0, 1.7], "volume_change_per_unit_strain": 0.24, "band_gap_eV": [3.063, 3.032, 3.002], "charge_+1": {"change_in_formation_energy_meV": [14, 0, -14], "the_same_at_the_conduction_band_meV": [44, 0, -44], "mean_distance_from_Hf_to_its_6_nearest_O_Å": [2.147, 2.15, 2.154], "mean_distance_from_Zn_to_its_4_nearest_O_Å": [1.978, 1.98, 1.981]}, "charge_0": {"change_in_formation_energy_meV": [9, 0, -10], "mean_distance_from_Hf_to_its_6_nearest_O_Å": [2.153, 2.152, 2.151], "mean_distance_from_Zn_to_its_5_nearest_O_Å": [2.046, 2.046, 2.046]}, "(+1/0)_above_the_valence_band_eV": [0.431, 0.435, 0.439]}}, "run_times": ["HSE06 relaxation and search for lower states of the perfect supercell, in the DFT code (168 atoms): 39 s on one H100.", "HSE06 relaxation and search for lower states, in the DFT code, 2 runs (168 atoms): 34 to 40 s each on one H200.", "HSE06 relaxations and searches for lower states under strain of the perfect supercell, in the DFT code, 3 runs (168 atoms): 62 to 110 s each on one H200.", "HSE06 relaxations and searches for lower states under strain, in the DFT code, 2 runs (168 atoms): 194 to 257 s each on one H200.", "DD-r²SCAN relaxation and search for lower states of the perfect supercell, in the DFT code (168 atoms): 48 s on one H200.", "DD-r²SCAN relaxation and search for lower states, in the DFT code, 2 runs (168 atoms): 43 to 57 s each on one H200.", "r²SCAN relaxation and search for lower states of the perfect supercell, in the DFT code (168 atoms): 88 s on 16 vCPUs (AMD EPYC).", "r²SCAN relaxation and search for lower states, in the DFT code, 2 runs (168 atoms): 183 to 678 s each on 16 vCPUs (Intel Xeon).", "HSEsol relaxation and search for lower states of the perfect supercell, in the DFT code (168 atoms): 53 s on one H200.", "HSEsol relaxation and search for lower states, in the DFT code, 2 runs (168 atoms): 45 to 60 s each on one H200."]}